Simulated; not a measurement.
{"formula": "RaHf(BO3)2", "space_group": "R-3c", "property": "orbital make-up of the electronic states", "method": {"name": "r²SCAN, with Löwdin's projections of the states", "program": "our DFT code", "known_error": "In our tests on 61 crystals, our DFT code and VASP agreed within 0.05 eV on a centre and 1 point on a share nine times in ten, but another choice of orbitals often changes a share by 10 to 60% of itself, and typically moves a centre by 0.1 eV, or by 0.3 for an early metal's d and 0.7 for a metal's p."}, "notes": ["Our DFT code projects the states on free atoms' orbitals, made orthogonal by Löwdin's method, and our own script averages over energy, so counts and shares are approximate.", "A shell's centre is the mean energy of the middle 80% of its filled states, over all its element's atoms, and its marks are the means around their 10% and 90% points. Its count includes its share of the bonds, so a formally empty shell has one too.", "What a shell has below the lowest energy that is counted, as in the 2s bands of N, O and F, is left out, so its count can be short.", "Energies are from the valence-band top, and states are counted down to −12 eV. A shell may have gaps between its marks, so its centre is a mean and needn't be a level. Weight in a distant band can pull a mark far out, and the centre too.", "The shares of the highest filled and the lowest empty state are means over any states that are degenerate with them. Those within 0.3 eV can differ, since a flatter band nearby can outweigh that state.", "The rest of the states lies in shells that aren't named, such as most elements' outer s, or in no orbital, as between the atoms. At the lowest empty state it is so large that the named shells are a poor description. Most metals' empty p shells aren't projected on, so their neighbours' counts and shares take in part of that weight.", "The empty d shell of Ra is projected on for the shares, and not for the counts.", "The d shell of Ra is wide enough to take in part of the neighbours' states, so its weight in the filled states can be too high.", "These states are calculated without spin–orbit coupling, which would split Hf 5d.", "The remaining notes are on the crystal's structure and ground state.", "Nearly all the compounds of Ra from which the hull is built are copies of like elements' compounds, so a missing competing phase is likelier than usual.", "The gap in r²SCAN is typically 20 to 30% too narrow, by our tests."], "structure": {"cell": {"a": 5.221, "c": 33.993}, "sites": [["Ra", "6a", 0, 0, 0.25], ["Hf", "6b", 0, 0, 0], ["B", "12c", 0, 0, 0.1313], ["O", "36f", 0.032, 0.4888, 0.297]], "relaxed_in": "r²SCAN", "starting_structure": "a guess, made by putting other elements into another crystal's structure, with its cell estimated from like compounds, by learned potentials and a fit to DFT's volumes"}, "values": {"filled_shells": {"Hf 5d": {"electrons_per_atom": 1.7, "centre_eV": -3.97, "lower_mark_eV": -6.6, "upper_mark_eV": -1.8}, "B 2p": {"electrons_per_atom": 1.0, "centre_eV": -4.6, "lower_mark_eV": -6.2, "upper_mark_eV": -3.3}, "O 2p": {"electrons_per_atom": 5.0, "centre_eV": -2.92, "lower_mark_eV": -6.1, "upper_mark_eV": -0.8}}, "shares_within_0.3_eV_of_the_valence_band_top_percent": {"O 2p": 98, "Ra 6d": 1, "the rest": 1}, "shares_within_0.3_eV_of_the_conduction_band_bottom_percent": {"Hf 5d": 56, "B 2p": 18, "O 2p": 4, "Ra 6d": 3, "the rest": 20}, "shares_of_the_highest_filled_state_percent": {"O 2p": 99, "the rest": 1}, "shares_of_the_lowest_empty_state_percent": {"Hf 5d": 39, "B 2p": 14, "O 2p": 2, "Ra 6d": 1, "the rest": 44}}, "ground_state": {"method": "r²SCAN", "program": "our DFT code", "energy_above_hull_meV_per_atom": 0, "magnetic_order": "none"}, "run_times": {"this_property": ["Our DFT code, r²SCAN single point with density of states, 2 runs (20 atoms, 6×6×6 k-mesh, 13×13×13 k-mesh for the density of states): 88 to 93 s each on 16 vCPUs (Intel Xeon).", "Of these, the runs added for the analysis of the shells (methods run: r²SCAN) used 25 vCPU-minutes.", "Of these, the runs added for the analysis of the band edges (methods run: r²SCAN) used 23 vCPU-minutes.", "A calculation may also rest on runs that weren't added for it."]}}